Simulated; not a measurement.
{"formula": "Mn5ON4", "space_group": "Immm", "property": "pair of antisites", "of": {"defect": "N and O on each other's sites", "charge": 0}, "method": {"name": "r²SCAN supercell, relaxed in a fixed cell", "program": "dft", "known_error": "It wasn't checked against measurement; in our tests larger cells changed it by up to 0.52 eV, and may change it by more where the two atoms aren't neighbours or leave their sites."}, "notes": ["Two nearby atoms of unlike elements, from among N and O, were exchanged in an antiferromagnetic supercell of 100 atoms that repeats every 10.0 Å, and all atoms were relaxed in the fixed cell.", "An element's sites are numbered in the order in which the structure lists them.", "The remaining notes are on the crystal's structure and ground state.", "r²SCAN can give a metal moments that are too large, or that the real one lacks, and can choose the wrong order.", "r²SCAN's large moments on Mn made several metals' volumes over 5% too large in our tests."], "caution": "The crystal's structure or ground state is in some doubt; see the notes after the results.", "structure": {"cell": {"a": 2.98, "b": 4.256, "c": 14.968}, "sites": [["Mn", "2a", 0, 0, 0], ["Mn", "4i", 0, 0, 0.199], ["Mn", "4i", 0, 0, 0.3925], ["O", "2d", 0.5, 0, 0.5], ["N", "4j", 0.5, 0, 0.1016], ["N", "4j", 0.5, 0, 0.2968]], "relaxed_in": "r²SCAN", "starting_structure": "a guess, made by putting other elements into another crystal's structure, and relaxing or resizing it with learned potentials"}, "values": {"energy_to_exchange_two_nearby_atoms_eV": -0.05}, "ground_state": {"method": "r²SCAN", "program": "dft", "energy_above_hull_meV_per_atom": 25, "magnetic_order": "antiferromagnetic"}, "notes_on_the_results": {"notes": ["The cheapest pair is N1–O (3.02 Å), whose exchange takes −0.05 eV. Since that is below zero, the crystal is lower with some atoms exchanged than in this order.", "The mean distance to the atoms that were nearest to each site goes from 2.11 to 2.18 Å with O on N1's site (6 Mn) and from 2.17 to 2.11 Å with N on O's site (6 Mn).", "A learned potential (PET-OMat) gave DFT its first guesses, and found no other low minimum by pushing the atoms around this pair, leaving aside any in which it goes back. Also relaxed: N1–O (3.00 Å), 0.01 eV higher. A further pair was relaxed only with that potential, which puts N2–O (3.04 Å) higher, though it can misrank them. The relaxation kept any symmetry that the pair has, which may be all that stops its atoms from going back.", "The remaining notes are on the crystal's structure and ground state.", "In its magnetic order, a distortion strains the crystal by up to 0.6% and shifts atoms by up to 0.02 Å, which is averaged out in the structure that is given."]}, "run_times": {"this_property": ["The learned potential PET-OMat, relaxations of a supercell with an antisite pair (100 atoms, 3 defect positions): 38 s on 16 vCPUs (AMD EPYC).", "r²SCAN relaxation in a fixed cell, 3 runs (100 atoms, 3×3×3 k-mesh, spin-polarised): from 3.8 min to 5.0 min (both of those: 5 steps) on 16 vCPUs, summing to 14 min.", "r²SCAN single point, 2 runs (20 atoms, spin-polarised): 11 s (135 k-points) and 60 s (900 k-points) on 16 vCPUs (AMD EPYC).", "r²SCAN single point, 2 runs (100 atoms, 180 k-points, spin-polarised): 11 to 13 min each on 32 vCPUs (Intel Xeon).", "Together these used 17 vCPU-hours.", "Its runs, timed or not, include those on the perfect crystal."]}}